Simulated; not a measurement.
{"series": "Ordered monolayers: R = dodecyl; bare anatase TiO₂(101); 2.58 molecules per nm²", "what_changes": "the head", "about": "These values are gathered from the members' own records, and the series may have further members that aren't given here. A pair of members is compared in the methods that have both. The methods disagree on it if two put it in opposite orders, each by more than any stated margin, and it's otherwise too close to tell if one is within that margin. Signs are counted likewise. A percentage is null where the mean size is within the margin. Agreement between methods doesn't show that they're right.", "quantities": [{"quantity": "the energy of the equation, per molecule, in eV", "methods_and_checks": ["Plane-wave PAW DFT in VASP 6.6.1, at 0 K with no vibrations. rev-vdW-DF2 relaxed the structures, and r²SCAN+rVV10, optB88-vdW and BEEF-vdW are single points on those. These calculations missed our marks against measured monolayers, as their changes of work function are off by 69 to 87%, mostly too negative, and their energies are unchecked. A second, harder search of 55 random layers found a packing over 0.1 eV lower for 3 of them, by up to 0.3 eV (16%). It moved their changes of work function, which depend strongly on the packing, by about 0.14 eV (12%) on average, and by up to 1.6 eV."], "members": [{"member": "R–COOH → RCOO* + H*", "rev-vdW-DF2": -2.15, "r²SCAN+rVV10": -2.35, "optB88-vdW": -2.68, "BEEF-vdW": -1.69}, {"member": "R–NH₂ → RNH₂*", "rev-vdW-DF2": -2.14, "r²SCAN+rVV10": -2.29, "optB88-vdW": -2.63, "BEEF-vdW": -1.74}, {"member": "R–OH → RO* + H*", "note": "Protons moved as it relaxed. In each cell the molecules have given none to the face, where by the equation they give 1. The values are of the relaxed structure.", "rev-vdW-DF2": -1.88, "r²SCAN+rVV10": -2.01, "optB88-vdW": -2.36, "BEEF-vdW": -1.49}, {"member": "R–PO(OH)₂ → RPO₃H* + H*", "rev-vdW-DF2": -3.13, "r²SCAN+rVV10": -3.42, "optB88-vdW": -3.69, "BEEF-vdW": -2.43}, {"member": "R–SH → RS* + H*", "note": "Protons moved as it relaxed. In each cell the molecules have given none to the face, where by the equation they give 1. The values are of the relaxed structure.", "rev-vdW-DF2": -1.74, "r²SCAN+rVV10": -1.83, "optB88-vdW": -2.22, "BEEF-vdW": -1.35}, {"member": "R–SO₃H → RSO₃* + H*", "rev-vdW-DF2": -2.75, "r²SCAN+rVV10": -3.04, "optB88-vdW": -3.33, "BEEF-vdW": -2.21}], "agreement": {"margin": 0.1, "all methods": {"on_each_member's_sign": {"agree": 6, "disagree": 0}, "on_each_pair's_order": {"agree": 14, "disagree": 0, "too_close_to_tell": 1}}, "r²SCAN+rVV10 against rev-vdW-DF2": {"on_each_member's_sign": {"agree": 6, "disagree": 0}, "on_each_pair's_order": {"agree": 14, "disagree": 0, "too_close_to_tell": 1}, "mean_difference": -0.192, "mean_absolute_difference_as_percent_of_the_mean_size": 8.3, "mean_absolute_difference_in_changes_between_members_as_percent_of_their_mean_size": 16.0}, "optB88-vdW against rev-vdW-DF2": {"on_each_member's_sign": {"agree": 6, "disagree": 0}, "on_each_pair's_order": {"agree": 14, "disagree": 0, "too_close_to_tell": 1}, "mean_difference": -0.52, "mean_absolute_difference_as_percent_of_the_mean_size": 22.6, "mean_absolute_difference_in_changes_between_members_as_percent_of_their_mean_size": 8.2}, "BEEF-vdW against rev-vdW-DF2": {"on_each_member's_sign": {"agree": 6, "disagree": 0}, "on_each_pair's_order": {"agree": 14, "disagree": 0, "too_close_to_tell": 1}, "mean_difference": 0.48, "mean_absolute_difference_as_percent_of_the_mean_size": 20.9, "mean_absolute_difference_in_changes_between_members_as_percent_of_their_mean_size": 21.5}}}, {"quantity": "the change of work function, in eV", "methods_and_checks": ["Plane-wave PAW DFT in VASP 6.6.1, at 0 K with no vibrations. rev-vdW-DF2 relaxed the structures, and r²SCAN+rVV10, optB88-vdW and BEEF-vdW are single points on those. These calculations missed our marks against measured monolayers, as their changes of work function are off by 69 to 87%, mostly too negative, and their energies are unchecked. A second, harder search of 55 random layers found a packing over 0.1 eV lower for 3 of them, by up to 0.3 eV (16%). It moved their changes of work function, which depend strongly on the packing, by about 0.14 eV (12%) on average, and by up to 1.6 eV."], "members": [{"member": "R–COOH → RCOO* + H*", "rev-vdW-DF2": -1.13, "r²SCAN+rVV10": -1.13, "optB88-vdW": -1.13, "BEEF-vdW": -1.06}, {"member": "R–NH₂ → RNH₂*", "rev-vdW-DF2": -1.83, "r²SCAN+rVV10": -1.86, "optB88-vdW": -1.84, "BEEF-vdW": -1.83}, {"member": "R–OH → RO* + H*", "note": "Protons moved as it relaxed. In each cell the molecules have given none to the face, where by the equation they give 1. The values are of the relaxed structure.", "rev-vdW-DF2": -1.37, "r²SCAN+rVV10": -1.38, "optB88-vdW": -1.37, "BEEF-vdW": -1.36}, {"member": "R–PO(OH)₂ → RPO₃H* + H*", "rev-vdW-DF2": -1.36, "r²SCAN+rVV10": -1.34, "optB88-vdW": -1.36, "BEEF-vdW": -1.3}, {"member": "R–SH → RS* + H*", "note": "Protons moved as it relaxed. In each cell the molecules have given none to the face, where by the equation they give 1. The values are of the relaxed structure.", "rev-vdW-DF2": -1.25, "r²SCAN+rVV10": -1.27, "optB88-vdW": -1.25, "BEEF-vdW": -1.24}, {"member": "R–SO₃H → RSO₃* + H*", "rev-vdW-DF2": -0.15, "r²SCAN+rVV10": -0.1, "optB88-vdW": -0.14, "BEEF-vdW": -0.08}], "agreement": {"margin": 0.3, "all methods": {"on_each_member's_sign": {"agree": 5, "disagree": 0, "too_close_to_tell": 1}, "on_each_pair's_order": {"agree": 9, "disagree": 0, "too_close_to_tell": 6}}, "r²SCAN+rVV10 against rev-vdW-DF2": {"on_each_member's_sign": {"agree": 5, "disagree": 0, "too_close_to_tell": 1}, "on_each_pair's_order": {"agree": 9, "disagree": 0, "too_close_to_tell": 6}, "mean_difference": 0.00167, "mean_absolute_difference_as_percent_of_the_mean_size": 1.8, "mean_absolute_difference_in_changes_between_members_as_percent_of_their_mean_size": 5.7}, "optB88-vdW against rev-vdW-DF2": {"on_each_member's_sign": {"agree": 5, "disagree": 0, "too_close_to_tell": 1}, "on_each_pair's_order": {"agree": 9, "disagree": 0, "too_close_to_tell": 6}, "mean_difference": 0.0, "mean_absolute_difference_as_percent_of_the_mean_size": 0.3, "mean_absolute_difference_in_changes_between_members_as_percent_of_their_mean_size": 1.1}, "BEEF-vdW against rev-vdW-DF2": {"on_each_member's_sign": {"agree": 5, "disagree": 0, "too_close_to_tell": 1}, "on_each_pair's_order": {"agree": 9, "disagree": 0, "too_close_to_tell": 6}, "mean_difference": 0.0367, "mean_absolute_difference_as_percent_of_the_mean_size": 3.1, "mean_absolute_difference_in_changes_between_members_as_percent_of_their_mean_size": 6.3}}}]}